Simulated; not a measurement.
{"formula": "SbBO3", "space_group": "P2_1/c", "property": "band gap", "method": {"name": "HSE06, without phonons or spin–orbit coupling, but for the values that name the coupling", "program": "dft", "known_error": "In our tests on crystals other than halides to which it gave 4 to 6 eV, HSE06 missed 14 measured band gaps by 0.4 eV on average, nearly always too narrow, and 28 edges of absorption by as much, either way."}, "notes": ["The change that spin–orbit coupling makes to the gap is from HSE06 made self-consistent with it.", "Coordinates of k are in the reciprocal axes of the conventional cell."], "caution": "The crystal's structure or ground state is in some doubt; see the notes after the results.", "structure": {"cell": {"a": 6.509, "b": 4.956, "c": 8.445, "beta": 107}, "sites": [["Sb", "4e", 0.2417, 0.2051, 0.1184], ["B", "4e", 0.2851, 0.7402, 0.3733], ["O", "4e", 0.1686, 0.6219, 0.4674], ["O", "4e", 0.2256, 0.5028, 0.8173], ["O", "4e", 0.4466, 0.6004, 0.3364]], "relaxed_in": "r²SCAN+rVV10", "starting_structure": "a guess, made by putting other elements into another crystal's structure, and relaxing or resizing it with learned potentials"}, "values": {"band_gap_eV": 4.36, "gap_type": "direct", "valence_top_at": "zone-boundary point k = (0.5, 0, 0)", "conduction_bottom_at": "zone-boundary point k = (0.5, 0, 0)", "least_direct_gap_eV": 4.36, "band_gap_with_spin_orbit_eV": 4.34, "least_direct_gap_with_spin_orbit_eV": 4.34}, "ground_state": {"method": "r²SCAN+rVV10", "program": "dft", "energy_above_hull_meV_per_atom": 34, "band_gap_eV": 3.56, "band_gap_with_spin_orbit_eV": 3.54, "magnetic_order": "none"}, "notes_on_the_results": {"notes": ["The remaining notes are on the crystal's structure and ground state.", "Learned potentials relaxed some other structures of this formula and put them higher, and DFT didn't calculate them, so one may still be lower."]}, "run_times": {"this_property": ["HSE06 single point with band energies, 2 runs (20 atoms): 14 s (24 k-points, bands at 4 k-points) and 14 s (18 k-points, bands at 1 k-point) on 16 vCPUs (AMD EPYC).", "HSE06+SOC single point with band energies (20 atoms, 18 k-points, bands at 1 k-point): 74 s on 16 vCPUs (AMD EPYC).", "Together these used 27 vCPU-minutes."]}}